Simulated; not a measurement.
{"property": "how strain changes a point defect's energies", "host": "silicon", "formula": "Si", "defect": "an interstitial Au", "symbol": "Au_i", "method": "Plane-wave PAW DFT, in a supercell of 256 sites with one k-point away from Γ, Gaussian smearing of 0.01 eV and no symmetry, at 0 K and without vibrations, dispersion or spin–orbit coupling. Each charge starts from its own lowest site, structure and spin, which a search of many sites, rebonded shapes and random moves had found in r²SCAN and HSE06, without strain. HSE06 relaxed the atoms to 0.005 eV/Å without strain, and to 0.01 at each strain of the series. DD-r²SCAN and r²SCAN each moved the atoms again, without strain. Each method has its own lattice and elastic constants, and its cutoff's middle is 390 eV in HSE06, 450 eV in DD-r²SCAN and 450 eV in r²SCAN. DD-r²SCAN is a dielectric-dependent global hybrid on r²SCAN, whose 8.5% of exact exchange is the inverse of r²SCAN's optical permittivity. G₀W₀ gives only the slope of the host's gap, on r²SCAN's orbitals and lattice and among 6×6×6 k-points, and warned that its gap or screening isn't converged. Each relaxed cell was searched for lower electronic states. A strained one starts from the unstrained structure and magnetic order, so another form may come lower under strain. Dipoles come from the stress less the perfect supercell's, averaged over the defect's own symmetry. Charged formation energies have Kumagai and Oba's correction, with r²SCAN's static permittivity and its slope in the strain. Their dipoles take the band edge's own slope, in place of the program's estimated offset.", "known_error": "Against measurements, and as a share of their mean size, HSE06 missed the volumes of 12 dopants in Si, Ge, GaAs and diamond by 20% on average, the pressure shifts of 16 levels in Si, Ge, GaAs and InP by 19%, and the traceless dipoles of 6 defects in Si and diamond by 26%, with every clear sign right. Most of those levels' shifts are largely the band's own. No other host was checked, and so no oxide or nitride.", "definitions": "Strain and stress are positive in tension. The conventional cell's a lies along x and its b in the plane of x and y, and tensors are listed as xx, yy, zz, yz, xz and xy. The elastic dipole is minus the formation energy's slope in the strain, with the atoms' chemical potentials fixed. The relaxation volume is that energy's slope in the pressure, where 1 Å³ is 6.24 meV/GPa. It's the crystal's change of volume at a fixed number of sites. An atom's listed neighbours are only its nearest, and may leave out bonds that are over about a tenth longer. A charged defect's values depend on where its electrons go, and have the Fermi level tied to the valence band's top unless they name the conduction band. Where a strain splits either edge, dipoles and slopes take its mean, while the series takes the highest valence state and the lowest conduction one. Under biaxial strain the crystal is a film on the named plane with a free face, and under uniaxial stress a bar along the named direction with free sides, both by linear elasticity. Slopes are for the printed orientation under each equivalent plane or direction. The series takes at each sign the one that lowers the energy most, as if the defect could turn.", "notes": ["By the search it can also take the charge -1, at which it wasn't strained."], "host_crystal": {"space_group": "Fd-3m", "a_b_c_Å": {"HSE06": [5.439, 5.439, 5.439], "DD-r²SCAN": [5.438, 5.438, 5.438], "r²SCAN": [5.444, 5.444, 5.444]}, "volume_per_atom_Å3": {"HSE06": 20.11, "DD-r²SCAN": 20.1, "r²SCAN": 20.17}, "bulk_modulus_GPa": {"HSE06": 98, "DD-r²SCAN": 99, "r²SCAN": 97}, "elastic_constants_in_HSE06_GPa": {"C11": 169, "C12": 63, "C44": 81}, "band_gap_eV": {"HSE06": 1.14, "DD-r²SCAN": 1.13, "r²SCAN": 0.77}, "gap_under_pressure_meV_per_GPa": {"HSE06": -17.8, "DD-r²SCAN": -17.0, "r²SCAN": -17.7, "G₀W₀": -15.4}, "dipole_to_add_per_unit_charge_for_the_conduction_band_in_HSE06_eV": [-1.7, -1.7, -1.7, 0.0, 0.0, 0.0]}, "states": [{"charge": 1, "net_spin_μB": 0, "structure_in_HSE06": {"point_group_within_0.04_Å": "-3m", "in_words": "One Au lies between the sites, with 6 Si at 2.45 Å.", "nearest_atoms_Å": ["Au 0.00 0.00 0.00", "Si 0.74 -0.74 2.21", "Si -0.74 -2.21 0.74", "Si 0.74 2.21 -0.74", "Si -0.74 0.74 -2.21", "Si 2.21 0.74 0.74", "Si -2.21 -0.74 -0.74"]}, "Bader_charges_and_volumes_in_HSE06": "Au -0.93 e and 21.6 Å³", "elastic_dipole_eV": {"HSE06": [11.2, 11.2, 11.2, -1.2, 1.2, 1.2], "DD-r²SCAN": [11.4, 11.4, 11.4, -1.1, 1.1, 1.1], "r²SCAN": [11.3, 11.3, 11.3, -1.1, 1.1, 1.1]}, "relaxation_volume_Å3": {"HSE06": 18.4, "DD-r²SCAN": 18.4, "r²SCAN": 18.6}, "relaxation_volume_with_the_Fermi_level_at_the_conduction_band_Å3": {"HSE06": 15.5, "DD-r²SCAN": 15.7, "r²SCAN": 15.8}, "slopes_of_the_formation_energy": {"meV_per_%_of_biaxial_strain": {"(0 0 1), (0 1 0), (1 0 0)": {"HSE06": -141, "DD-r²SCAN": -144, "r²SCAN": -143}}, "meV_per_%_of_strain_under_uniaxial_stress": {"[1 1 0], [1 0 1], [0 1 -1]": {"HSE06": -78, "DD-r²SCAN": -79, "r²SCAN": -78}, "[1 -1 0], [1 0 -1], [0 1 1]": {"HSE06": -54, "DD-r²SCAN": -56, "r²SCAN": -56}}}}], "agreement_of_the_methods": "Each of the defect's volumes and slopes has 3 methods. Of the 5 that aren't close to zero, they agree on every sign, and their range is a median 2% of the largest size.", "series_in_HSE06": {"hydrostatic_pressure": {"volume_change_%": [-1.5, 0.0, 1.5], "pressure_GPa": [1.52, 0.0, -1.42], "band_gap_eV": [1.109, 1.136, 1.162], "charge_+1": {"change_in_formation_energy_meV": [172, 0, -165], "the_same_at_the_conduction_band_meV": [145, 0, -139], "mean_distance_from_Au_to_its_6_nearest_Si_Å": [2.439, 2.448, 2.456]}}, "biaxial_strain_on_(0 0 1)_unless_another_is_named": {"strain_%": [-2.0, -1.0, 0.0, 1.0, 2.0], "stress_GPa": [-3.92, -1.9, 0.0, 1.8, 3.49], "volume_change_per_unit_strain": 1.26, "band_gap_eV": [0.89, 1.015, 1.136, 0.965, 0.799], "rise_of_the_valence_top_beyond_its_mean_slope_meV": [97, 46, 0, 86, 169], "what_spin–orbit_coupling_would_add_to_that_rise_meV": [0, 0, 0, -14, -16], "charge_+1": {"change_in_formation_energy_meV": [388, 190, 0, -53, -104], "the_same_at_the_conduction_band_meV": [142, 69, 0, -224, -441], "mean_distance_from_Au_to_its_6_nearest_Si_Å": [2.434, 2.441, 2.448, 2.455, 2.462]}}, "uniaxial_stress_along_[1 1 0]_unless_another_is_named": {"strain_%": [-1.0, 0.0, 1.0], "stress_GPa": [-1.76, 0.0, 1.7], "volume_change_per_unit_strain": 0.59, "band_gap_eV": [1.027, 1.136, 1.048], "rise_of_the_valence_top_beyond_its_mean_slope_meV": [74, 0, 40], "what_spin–orbit_coupling_would_add_to_that_rise_meV": [-13, 0, -5], "charge_+1": {"direction": ["[1 -1 0]", null, "[1 1 0]"], "change_in_formation_energy_meV": [126, 0, -38], "the_same_at_the_conduction_band_meV": [17, 0, -126], "mean_distance_from_Au_to_its_6_nearest_Si_Å": [2.447, 2.448, 2.453]}}}, "run_times": ["HSE06 relaxation and search for lower states of the perfect supercell, in the DFT code (256 atoms): 30 s on one H200.", "HSE06 relaxation and search for lower states, in the DFT code (257 atoms): 44 s on one H200.", "HSE06 relaxations and searches for lower states under strain of the perfect supercell, in the DFT code, 2 runs (256 atoms): 59 to 105 s each on one H100.", "HSE06 relaxations and searches for lower states under strain of the perfect supercell, in the DFT code, 2 runs (256 atoms): 61 to 65 s each on one H200.", "HSE06 relaxations and searches for lower states under strain, in the DFT code (257 atoms): 293 s on one H200.", "DD-r²SCAN relaxation and search for lower states of the perfect supercell, in the DFT code (256 atoms): 47 s on one H200.", "DD-r²SCAN relaxation and search for lower states, in the DFT code (257 atoms): 53 s on one H200.", "r²SCAN relaxation and search for lower states of the perfect supercell, in the DFT code (256 atoms): 158 s on 16 vCPUs (AMD EPYC).", "r²SCAN relaxation and search for lower states, in the DFT code (257 atoms): 579 s on 16 vCPUs (Intel Xeon)."]}